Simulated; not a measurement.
{"material": "P-6m2 NbN(10-10) on Cmcm Sr₂Ta₂O₇(010)", "family": "metals on semiconductors and insulators", "design": {"substrate": "Sr2Ta2O7", "film": "NbN P-6m2", "fit": 1}, "method": "One abrupt interface between two stoichiometric slabs in vacuum, at 0 K, with the film strained to the substrate. Indices are on the axes of each space group's standard setting. Each crystal was relaxed beforehand in r²SCAN+rVV10 in VASP. The learned potential PET-MAD ranked its faces and endings, and with D3 chose the arrangement, and but for magnetic metals and some other magnets set the film's thinning and inner displacements and each slab's far face, which DFT holds as they are. r²SCAN+rVV10 in our DFT code (PAW, 480 eV, dipole correction) relaxed up to 6 Å on each side of the interface, and the same atoms of each slab alone, for up to three pairs of endings. The values are those of the pair with the highest work of separation less the cost of its two cuts, which is the potential's less what the bare slabs gain in DFT. Band edges are those of the unstrained bulk crystals in HSE06, plus any spin–orbit shift from r²SCAN in VASP, lined up by the atoms' potentials in each slab's middle, and followed to the interface along any field there.", "check_against_measurements": {"summary": "The barriers were compared with published measurements on 249 pairs, whatever face was measured and with a pair's two barriers related by its measured gap, and were 0.45 eV off for electrons and 0.53 for holes (root mean square), with the largest misses on wide gaps. Their differences between two substrates under one metal beat predicting none, though for electrons only narrowly without the gaps of over 5 eV, but those between two metals on one substrate didn't: they were 0.44 eV off against 0.38, though 70% of those measured at 0.2 eV or more had the right sign. The works were compared with those of 62 pairs, mostly from liquid drops on ceramics or glass and then raised by 28% (the median by which the solid metals' calculated surface energies exceed their liquids' measured surface tensions), and were 0.76 J/m² too high on average, most of all on nitrides, SiC and diamond, and their differences were worse than predicting none (1.04 against 0.54 J/m²). The dipole is unchecked. Where two metals' barriers were calculated to differ by 0.65 eV or more, the measured difference was typically a third of that, so a ranking of metals is the calculation's, and may not hold in real contacts. The 25 electron barriers that were calculated at 0.6 eV or less, with 1.5 eV or more for holes, were 0.5 eV too low on average. About a fifth of the library was added after this comparison: most of its magnets, ordered alloys and semimetals, every crystal of over 24 atoms, and those with Pr, Nd or a noble gas. Eleven electron barriers with those metals, seven of them Cr's, were then 0.77 eV off, or 0.43 without Cr on BN, which was 2.2 eV too low. Three more were stopped unfinished.", "properties": {"electron barrier": {"bar": "missed, with an error in a change of substrate of 0.63 eV, against a bar of 0.40 and 1.31 for predicting no change", "least_change_taken_as_resolved": "0.65 eV"}, "hole barrier": {"bar": "missed, with an error in a change of substrate of 0.80 eV, against a bar of 0.40 and 1.71 for predicting no change", "least_change_taken_as_resolved": "0.8 eV"}}, "failed": {"a barrier's change between two metals on one substrate": "an error of 0.44 eV, against a bar of 0.40 and 0.38 for predicting no change", "work of separation": "an error in a change of 1.04 J/m², against a bar of 0.45 and 0.54 for predicting no change"}}, "warnings": ["Nothing tests how far the two crystals would react in time, or whether this interface could be grown. Other faces, endings or oxygen contents can give very different values."], "caution": "Some of these results are doubtful; see the notes after them.", "substrate": {"formula": "Sr2Ta2O7", "space_group": "Cmcm", "lattice_lengths_A": [3.955, 27.185, 5.689], "face": "(010)", "cells_in_the_ending": 1, "outer_planes_before_relaxing": "SrO₂, TaO at 1.6 Å", "on_the_relaxed_bare_face": "each element's outermost atom lies at a depth of 0.0 Å for O, 0.4 Å for Sr and 1.1 Å for Ta", "hse06_gap_eV": 4.36, "r2scan_rvv10_gap_without_spin_orbit_coupling_eV": 3.43, "spin_orbit_coupling_included": true, "bare_ionisation_energy_eV": 7.56, "bare_electron_affinity_eV": 3.2}, "film": {"formula": "NbN", "space_group": "P-6m2", "lattice_lengths_A": [2.948, 2.948, 2.873], "face": "(10-10)", "cells_in_the_ending": 1, "outer_planes_before_relaxing": "N, Nb at 0.9 Å, N at 2.6 Å", "on_the_relaxed_bare_face": "each element's outermost atom lies at a depth of 0.0 Å for N and 0.6 Å for Nb", "note": "The lattice lengths are the unstrained crystal's, and the bare levels the strained film's.", "bare_work_function_eV": 5.59}, "fit": "8 cells of NbN(10-10) on 3 of Sr₂Ta₂O₇(010), with [0001] along [001], in 67.5 Å² and 212 atoms; the film is strained by +0.6% and −1.0% in the plane and +0.1% along its normal", "values": {"electron_barrier_eV": 1.3, "hole_barrier_eV": 3.06, "work_of_separation_J_per_m2": 0.72, "shortest_distance_across_A": 2.49, "interface_dipole_eV": 1.09}, "standard_errors": {}, "definitions": {"electron_barrier_eV": "The substrate's conduction edge less the Fermi level.", "hole_barrier_eV": "The Fermi level less the substrate's valence edge.", "work_of_separation_J_per_m2": "The energy to part the interface into two relaxed slabs, with the film still strained.", "shortest_distance_across_A": "The shortest distance between an atom of the substrate and one of the film.", "interface_dipole_eV": "How far joining raises the film's levels against the substrate's, from where a common vacuum level puts them."}, "search": ["the learned potential PET-MAD, with D3's dispersion, relaxed 32 placings, and has a work of separation of 0.74 J/m² for this one", "Sr₂Ta₂O₇ ends, before relaxing and in one cell of its face, in SrO₂, TaO at 1.6 Å", "NbN ends, before relaxing and in one cell of its face, in N, Nb at 0.9 Å, N at 2.6 Å"], "other_endings": [], "bonding": "shortest distance across 2.49 Å (Nb–O, the film's atom first); contacts within 1.17 times their covalent radii and 0.7 Å of both atoms' shortest: Nb–O 3.0 per nm² at 2.49–2.67 Å, N–Sr 5.9 per nm² at 2.69–2.90 Å, Nb–Sr 3.0 per nm² at 3.43–3.52 Å", "structure": {"cell_A": [[0.0, 5.689, 0.0], [-11.865, 0.0, 0.0], [0.0, 0.0, 51.2]], "symbols": "Sr O O Ta O O O Ta Sr O O O O Sr Ta O O O Ta O O Sr Sr O O Ta O O O Ta Sr O O O O Sr Ta O O O Ta O O Sr Sr O O Ta O O O Ta Sr O O O O Sr Ta O O O Ta O O Sr Sr O O Ta O O O Ta Sr O O O O Sr Ta O O O Ta O O Sr Sr O O Ta O O O Ta Sr O O O O Sr Ta O O O Ta O O Sr Sr O O Ta O O O Ta Sr O O O O Sr Ta O O O Ta O O Sr Nb N Nb N Nb N Nb N Nb N Nb N Nb N Nb N Nb N Nb N Nb N Nb N Nb N Nb N Nb N Nb N Nb N Nb N Nb N Nb N Nb N Nb N Nb N Nb N Nb N Nb N Nb N Nb N Nb N Nb N Nb N Nb N Nb N Nb N Nb N Nb N Nb N Nb N Nb N Nb N", "substrate_atoms": 132, "positions_from_the_learned_potential_A": [[-7.91, 4.26, 7.15], [-5.93, 2.86, 6.65], [-5.93, 5.66, 6.66], [-5.93, 1.42, 7.77], [-7.91, 1.42, 8.13], [-5.94, 2.82, 9.49], [-5.93, 0.03, 9.5], [-5.93, 4.27, 10.72], [-7.9, 1.42, 10.73], [-7.91, 4.27, 10.93], [-5.93, 2.84, 12.21], [-5.93, 0.0, 12.21], [-3.95, 1.42, 13.49], [-3.95, 4.27, 13.66], [-5.93, 1.42, 13.71], [-5.93, 2.89, 14.91], [-5.93, 5.64, 14.91], [-3.95, 4.27, 16.27], [-5.93, 4.27, 16.56], [-5.93, 2.91, 17.83], [-5.93, 5.63, 17.83], [-3.95, 1.42, 18.0], [-5.93, 4.27, 20.01], [-7.91, 2.78, 20.18], [-7.91, 0.06, 20.18], [-7.91, 1.42, 21.45], [-5.93, 1.42, 21.74], [-3.95, 2.8, 23.1], [-3.95, 0.05, 23.1], [-7.91, 4.27, 24.31], [-5.93, 1.42, 24.35], [-5.93, 4.27, 24.52], [-7.91, 2.84, 25.8], [-7.91, 0.0, 25.8], [-5.93, 1.37, 27.1], [-5.93, 4.31, 27.26], [-7.91, 1.44, 27.29], [-7.86, 2.93, 28.46], [-7.99, 5.67, 28.51], [-5.93, 4.5, 29.92], [-7.92, 4.29, 30.18], [-3.99, 2.8, 31.25], [-3.77, 5.65, 31.39], [-5.93, 1.28, 31.28], [-3.95, 4.26, 7.15], [-1.98, 2.86, 6.65], [-1.98, 5.66, 6.66], [-1.98, 1.42, 7.77], [-3.95, 1.42, 8.13], [-1.98, 2.82, 9.49], [-1.98, 0.03, 9.5], [-1.97, 4.27, 10.72], [-3.95, 1.42, 10.73], [-3.95, 4.27, 10.93], [-1.98, 2.84, 12.21], [-1.98, 0.0, 12.21], [-0.0, 1.42, 13.49], [-0.0, 4.27, 13.66], [-1.98, 1.42, 13.71], [-1.98, 2.89, 14.91], [-1.98, 5.64, 14.91], [-0.0, 4.27, 16.27], [-1.98, 4.27, 16.56], [-1.98, 2.91, 17.83], [-1.98, 5.63, 17.83], [-0.0, 1.42, 18.0], [-1.98, 4.27, 20.01], [-3.95, 2.78, 20.18], [-3.95, 0.06, 20.18], [-3.95, 1.42, 21.45], [-1.98, 1.42, 21.74], [-0.0, 2.8, 23.1], [-0.0, 0.05, 23.1], [-3.95, 4.27, 24.31], [-1.98, 1.42, 24.35], [-1.98, 4.27, 24.52], [-3.95, 2.84, 25.8], [-3.95, 0.0, 25.8], [-1.98, 1.45, 27.09], [-1.98, 4.28, 27.26], [-3.96, 1.44, 27.29], [-4.01, 2.94, 28.46], [-3.87, 0.0, 28.53], [-1.95, 4.17, 29.86], [-3.95, 4.29, 30.19], [-0.02, 2.94, 31.55], [-0.01, 0.03, 31.37], [-1.95, 1.49, 30.94], [-11.86, 4.26, 7.15], [-9.89, 2.86, 6.65], [-9.89, 5.66, 6.66], [-9.89, 1.42, 7.77], [-11.86, 1.42, 8.13], [-9.89, 2.82, 9.49], [-9.89, 0.03, 9.5], [-9.88, 4.27, 10.72], [-11.86, 1.42, 10.73], [-11.86, 4.27, 10.93], [-9.89, 2.84, 12.21], [-9.89, 0.0, 12.21], [-7.91, 1.42, 13.49], [-7.91, 4.27, 13.66], [-9.89, 1.42, 13.71], [-9.89, 2.89, 14.91], [-9.89, 5.64, 14.91], [-7.91, 4.27, 16.27], [-9.89, 4.27, 16.56], [-9.89, 2.91, 17.83], [-9.89, 5.63, 17.83], [-7.91, 1.42, 18.0], [-9.89, 4.27, 20.01], [0.0, 2.78, 20.18], [0.0, 0.06, 20.18], [0.0, 1.42, 21.45], [-9.89, 1.42, 21.74], [-7.91, 2.8, 23.1], [-7.91, 0.05, 23.1], [0.0, 4.27, 24.31], [-9.89, 1.42, 24.35], [-9.89, 4.27, 24.52], [0.0, 2.84, 25.8], [0.0, 0.0, 25.8], [-9.89, 1.45, 27.09], [-9.89, 4.27, 27.27], [-0.0, 1.42, 27.3], [-0.01, 2.8, 28.6], [-0.0, 5.62, 28.51], [-9.92, 4.15, 29.87], [-0.0, 4.27, 30.26], [-7.86, 2.81, 31.24], [-8.09, 5.66, 31.36], [-9.92, 1.51, 30.99], [-6.0, 0.01, 44.55], [-7.48, 1.43, 43.71], [-7.48, 0.01, 42.02], [-8.96, 1.43, 41.16], [-6.0, 0.01, 39.46], [-7.48, 1.43, 38.61], [-7.49, 0.01, 36.93], [-8.97, 1.43, 36.05], [-8.93, 5.69, 34.29], [-7.42, 1.43, 33.74], [-3.03, 0.01, 44.55], [-4.51, 1.43, 43.71], [-4.51, 0.01, 42.02], [-6.0, 1.43, 41.16], [-3.03, 0.01, 39.46], [-4.51, 1.43, 38.61], [-4.5, 0.01, 36.92], [-5.99, 1.43, 36.12], [-6.0, 5.68, 34.42], [-4.58, 1.43, 33.73], [-0.06, 0.01, 44.55], [-1.55, 1.43, 43.71], [-1.55, 0.01, 42.02], [-3.03, 1.43, 41.16], [-0.06, 0.01, 39.46], [-1.54, 1.43, 38.61], [-1.53, 0.01, 36.86], [-3.02, 1.43, 36.03], [-3.06, 0.0, 34.27], [-1.61, 1.43, 33.58], [-8.96, 0.01, 44.55], [-10.45, 1.43, 43.71], [-10.45, 0.01, 42.02], [-0.07, 1.43, 41.16], [-8.96, 0.01, 39.46], [-10.44, 1.43, 38.61], [-10.46, 0.01, 36.87], [-0.06, 1.43, 35.97], [-0.06, 0.0, 34.19], [-10.37, 1.43, 33.6], [-6.0, 2.86, 44.55], [-7.48, 4.27, 43.71], [-7.48, 2.85, 42.02], [-8.96, 4.27, 41.16], [-6.0, 2.85, 39.46], [-7.48, 4.27, 38.61], [-7.49, 2.85, 36.93], [-8.97, 4.27, 36.07], [-8.93, 2.86, 34.32], [-7.44, 4.27, 33.8], [-3.03, 2.86, 44.55], [-4.51, 4.27, 43.71], [-4.51, 2.85, 42.02], [-6.0, 4.27, 41.16], [-3.03, 2.85, 39.46], [-4.51, 4.27, 38.61], [-4.5, 2.85, 36.92], [-5.99, 4.27, 36.13], [-6.0, 2.86, 34.41], [-4.56, 4.27, 33.78], [-0.06, 2.86, 44.55], [-1.55, 4.27, 43.71], [-1.55, 2.85, 42.02], [-3.03, 4.27, 41.16], [-0.06, 2.85, 39.46], [-1.54, 4.27, 38.61], [-1.53, 2.85, 36.87], [-3.02, 4.27, 36.05], [-3.06, 2.86, 34.3], [-1.59, 4.28, 33.66], [-8.96, 2.86, 44.55], [-10.45, 4.27, 43.71], [-10.45, 2.85, 42.02], [-0.07, 4.27, 41.16], [-8.96, 2.85, 39.46], [-10.44, 4.27, 38.61], [-10.46, 2.85, 36.87], [-0.06, 4.28, 35.99], [-0.06, 2.87, 34.13], [-10.39, 4.28, 33.67]], "relaxed_positions_A": [[-7.91, 4.26, 7.15], [-5.93, 2.86, 6.65], [-5.93, 5.66, 6.66], [-5.93, 1.42, 7.77], [-7.91, 1.42, 8.13], [-5.94, 2.82, 9.49], [-5.93, 0.03, 9.5], [-5.93, 4.27, 10.72], [-7.9, 1.42, 10.73], [-7.91, 4.27, 10.93], [-5.93, 2.84, 12.21], [-5.93, 0.0, 12.21], [-3.95, 1.42, 13.49], [-3.95, 4.27, 13.66], [-5.93, 1.42, 13.71], [-5.93, 2.89, 14.91], [-5.93, 5.64, 14.91], [-3.95, 4.27, 16.27], [-5.93, 4.27, 16.56], [-5.93, 2.91, 17.83], [-5.93, 5.63, 17.83], [-3.95, 1.42, 18.0], [-5.93, 4.27, 20.01], [-7.91, 2.78, 20.18], [-7.91, 0.06, 20.18], [-7.91, 1.42, 21.45], [-5.93, 1.42, 21.74], [-3.95, 2.8, 23.1], [-3.95, 0.05, 23.1], [-7.91, 4.27, 24.31], [-5.93, 1.42, 24.35], [-5.93, 4.27, 24.52], [-7.91, 2.84, 25.8], [-7.91, 0.0, 25.8], [-5.93, 1.37, 27.1], [-5.93, 4.3, 27.27], [-7.91, 1.43, 27.29], [-7.86, 2.93, 28.46], [-7.99, 5.68, 28.52], [-5.93, 4.47, 29.93], [-7.93, 4.27, 30.19], [-3.95, 2.79, 31.25], [-3.75, 5.64, 31.4], [-5.93, 1.29, 31.18], [-3.95, 4.26, 7.15], [-1.98, 2.86, 6.65], [-1.98, 5.66, 6.66], [-1.98, 1.42, 7.77], [-3.95, 1.42, 8.13], [-1.98, 2.82, 9.49], [-1.98, 0.03, 9.5], [-1.97, 4.27, 10.72], [-3.95, 1.42, 10.73], [-3.95, 4.27, 10.93], [-1.98, 2.84, 12.21], [-1.98, 0.0, 12.21], [0.0, 1.42, 13.49], [0.0, 4.27, 13.66], [-1.98, 1.42, 13.71], [-1.98, 2.89, 14.91], [-1.98, 5.64, 14.91], [0.0, 4.27, 16.27], [-1.98, 4.27, 16.56], [-1.98, 2.91, 17.83], [-1.98, 5.63, 17.83], [0.0, 1.42, 18.0], [-1.98, 4.27, 20.01], [-3.95, 2.78, 20.18], [-3.95, 0.06, 20.18], [-3.95, 1.42, 21.45], [-1.98, 1.42, 21.74], [0.0, 2.8, 23.1], [0.0, 0.05, 23.1], [-3.95, 4.27, 24.31], [-1.98, 1.42, 24.35], [-1.98, 4.27, 24.52], [-3.95, 2.84, 25.8], [-3.95, 0.0, 25.8], [-1.98, 1.45, 27.09], [-1.98, 4.26, 27.27], [-3.96, 1.44, 27.29], [-4.0, 2.93, 28.47], [-3.88, 0.0, 28.54], [-1.95, 4.18, 29.84], [-3.94, 4.28, 30.2], [-0.02, 2.9, 31.53], [-0.01, -0.0, 31.41], [-1.94, 1.46, 30.84], [-11.86, 4.26, 7.15], [-9.89, 2.86, 6.65], [-9.89, 5.66, 6.66], [-9.89, 1.42, 7.77], [-11.86, 1.42, 8.13], [-9.89, 2.82, 9.49], [-9.89, 0.03, 9.5], [-9.88, 4.27, 10.72], [-11.86, 1.42, 10.73], [-11.86, 4.27, 10.93], [-9.89, 2.84, 12.21], [-9.89, 0.0, 12.21], [-7.91, 1.42, 13.49], [-7.91, 4.27, 13.66], [-9.89, 1.42, 13.71], [-9.89, 2.89, 14.91], [-9.89, 5.64, 14.91], [-7.91, 4.27, 16.27], [-9.89, 4.27, 16.56], [-9.89, 2.91, 17.83], [-9.89, 5.63, 17.83], [-7.91, 1.42, 18.0], [-9.89, 4.27, 20.01], [0.0, 2.78, 20.18], [0.0, 0.06, 20.18], [0.0, 1.42, 21.45], [-9.89, 1.42, 21.74], [-7.91, 2.8, 23.1], [-7.91, 0.05, 23.1], [0.0, 4.27, 24.31], [-9.89, 1.42, 24.35], [-9.89, 4.27, 24.52], [0.0, 2.84, 25.8], [0.0, 0.0, 25.8], [-9.89, 1.45, 27.09], [-9.89, 4.26, 27.27], [-0.0, 1.41, 27.3], [-0.01, 2.8, 28.6], [0.0, 5.64, 28.53], [-9.93, 4.17, 29.85], [-0.0, 4.25, 30.27], [-7.91, 2.79, 31.24], [-8.12, 5.65, 31.37], [-9.93, 1.47, 30.86], [-5.99, -0.0, 44.48], [-7.47, 1.41, 43.64], [-7.47, -0.01, 41.95], [-8.96, 1.41, 41.09], [-5.99, -0.01, 39.39], [-7.47, 1.41, 38.54], [-7.49, -0.01, 36.85], [-8.97, 1.41, 35.97], [-8.93, 5.67, 34.19], [-7.4, 1.41, 33.68], [-3.02, -0.0, 44.48], [-4.51, 1.41, 43.64], [-4.51, -0.01, 41.95], [-5.99, 1.41, 41.09], [-3.02, -0.01, 39.39], [-4.5, 1.41, 38.54], [-4.48, -0.01, 36.85], [-5.98, 1.41, 36.06], [-5.99, 5.67, 34.36], [-4.58, 1.41, 33.66], [-0.06, -0.0, 44.48], [-1.54, 1.41, 43.64], [-1.54, -0.01, 41.95], [-3.02, 1.41, 41.09], [-0.06, -0.01, 39.39], [-1.54, 1.41, 38.54], [-1.52, -0.01, 36.78], [-3.01, 1.41, 35.95], [-3.04, -0.02, 34.17], [-1.6, 1.42, 33.51], [-8.96, -0.0, 44.48], [-10.44, 1.41, 43.64], [-10.44, -0.01, 41.95], [-0.06, 1.41, 41.09], [-8.95, -0.01, 39.39], [-10.43, 1.41, 38.54], [-10.46, -0.01, 36.79], [-0.05, 1.41, 35.88], [-0.05, -0.01, 34.09], [-10.36, 1.42, 33.52], [-5.99, 2.84, 44.48], [-7.47, 4.26, 43.64], [-7.47, 2.84, 41.95], [-8.96, 4.26, 41.09], [-5.99, 2.84, 39.39], [-7.47, 4.26, 38.54], [-7.49, 2.83, 36.85], [-8.97, 4.26, 35.98], [-8.94, 2.84, 34.23], [-7.43, 4.25, 33.74], [-3.02, 2.84, 44.48], [-4.51, 4.26, 43.64], [-4.51, 2.84, 41.95], [-5.99, 4.26, 41.09], [-3.02, 2.84, 39.39], [-4.5, 4.26, 38.54], [-4.48, 2.83, 36.85], [-5.98, 4.26, 36.07], [-5.99, 2.84, 34.34], [-4.55, 4.25, 33.73], [-0.06, 2.84, 44.48], [-1.54, 4.26, 43.64], [-1.54, 2.84, 41.95], [-3.02, 4.26, 41.09], [-0.06, 2.84, 39.39], [-1.54, 4.26, 38.54], [-1.52, 2.83, 36.78], [-3.0, 4.25, 35.97], [-3.03, 2.84, 34.21], [-1.59, 4.26, 33.59], [-8.96, 2.84, 44.48], [-10.44, 4.26, 43.64], [-10.44, 2.84, 41.95], [-0.06, 4.26, 41.09], [-8.95, 2.84, 39.39], [-10.43, 4.26, 38.54], [-10.46, 2.83, 36.79], [-0.05, 4.27, 35.9], [-0.05, 2.85, 34.02], [-10.38, 4.26, 33.6]], "largest_force_eV_per_A": 0.042}, "notes_on_the_results": {"known_limit": "Against measurements of liquid metals on crystals with a gap, this method's works of separation did worse than predicting no change. They are those of ideal, clean faces, and can be many times the measured ones, above all on diamond, SiC and nitrides. Our DFT code often warns that a k-mesh, which is shifted off Γ, lacks the crystal's symmetry. For 107 bulk crystals with that warning, the HSE06 gaps were within 0.1 eV of VASP's. Its effect on the slabs is untested. "}, "run_times": ["structure search with the learned potential PET-MAD and D3 (212 atoms): 522 s on 16 vCPUs (AMD EPYC).", "r²SCAN+rVV10 potentials and edges of a bulk crystal in our DFT code (22 atoms): 7 s on 16 vCPUs (AMD EPYC).", "HSE06 band edges of a bulk crystal in our DFT code (22 atoms): 16 s on 60 vCPUs (Intel Xeon).", "r²SCAN+rVV10 relaxation of a slab in our DFT code, 3 runs (80 to 212 atoms): 78 to 1,660 s each on 16 vCPUs (AMD EPYC).", "r²SCAN+rVV10 single point of a slab in our DFT code (212 atoms): 469 s on 60 vCPUs (Intel Xeon).", "r²SCAN+rVV10 single point of a slab in our DFT code, 2 runs (80 to 132 atoms): 118 to 316 s each on 16 vCPUs (AMD EPYC, Intel Xeon)."]}